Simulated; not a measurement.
{"subject": "Segregation of F to the (10-13)[1-210] symmetric tilt boundary of Ru (hcp)", "series": ["Guests at the (10-13)[1-210] symmetric tilt boundary of Ru (hcp), in which the guest changes", "F at the grain boundaries of Ru (hcp), in which the boundary changes", "F at the (10-13)[1-210] symmetric tilt boundary of hcp metals, in which the host changes"], "method": "Plane-wave PAW r²SCAN, at a cutoff of 570 eV, with no spin–orbit coupling, zero-point energy or entropy. The periodic cell has 132 sites and one guest for every 0.67 nm² of the boundary, 8.1 Å from its images. Its size is fixed, and its second boundary, whose atoms are held, is 13.5 Å away. The learned potential PET-MAD proposed forms at the boundary from 62 starts. r²SCAN relaxed 6 of those forms, mostly the likeliest to be lowest. The perfect crystal, in a cell of 96 sites, was searched likewise. The starts had the guest both on sites and in holes, and an atom that it replaces goes to the perfect crystal. A guest beside a vacancy wasn't tried, and a large one may lie lower there. Relaxations ran to 0.015 eV/Å, looser than the program's default, on 6 k-points with a Gaussian smearing of 0.25 eV. Each energy is a single point on 30 k-points, at a smearing of 0.15 eV, with a search for lower electronic states, extrapolated to no smearing. In those the program solves a few k-points and interpolates to the rest, which isn't its default, and the search's trials take a coarser mesh. The other cells' meshes are about as dense. The other methods are such single points on r²SCAN's lowest structures, scaled to their own volume of Ru: PBEsol (510 eV, lengths × 0.9954) and RPBE (510 eV, lengths × 1.0116). Neighbours are an element's atoms up to 1.25 times as far as its nearest. A segregation energy is a form's energy less that of the guest's lowest form in the perfect crystal, so a negative one means that the boundary binds it. Whether the guest would dissolve or precipitate isn't tested.", "known_errors": "In our tests on 14 cases in metals, twice the area moved the lowest segregation energy by 0.04 eV on average (6% of the mean size, and at most 0.20 eV), and the change in the work of separation by 0.05 eV on average (5% of the mean size, and at most 0.39 eV). Harder searches on other potentials found a form over 0.05 eV lower, in the bulk or at the boundary, in none of 40 random cases, and on the faces in 1 of 40.", "lab_check": "This sort missed its lab check, of segregation energies in metals. Differences between guests' enthalpies in one metal were off by 0.43 eV, or 139% of their measured size. The median of three of our higher-energy boundaries stood for a polycrystal. Ours is the lowest site's energy at 0 K, while a measurement is made hot, and averages over many sites.", "clean_boundary": {"method": "r²SCAN", "crystal": "hcp", "disorientation_deg": 62.47, "energy_J_m2": 0.772, "excess_volume_A": 0.11, "work_of_separation_J_m2": 5.85, "roomiest_hole_radius_A": 2.06, "roomiest_hole_radius_in_the_bulk_A": 1.89, "repeat_in_coincidence_cells": 1, "found_by": "A search of 1,768 trials on interatomic potentials, ranked by the learned PET-MAD, varied the grains' slide, the boundary's number of atoms and its repeat, at the crystal's composition. r²SCAN relaxed the lowest candidates, and this is the lowest of those that ended soundly, or the simplest that ties with it."}, "in_the_perfect_crystal": [{"form": "in place of Ru", "r²SCAN": {"site_without_the_guest": {"neighbours": "12 Ru at a mean 2.67 Å", "Voronoi_volume_A3": 13.5}, "guest_off_that_site_A": 0.73, "guest_to_neighbours_A": {"Ru": [2.14, 2.15, 2.15]}, "guest_Voronoi_volume_A3": 13.5, "largest_move_of_the_host_A": 0.06, "guest_Bader_charge_e": -0.68}}, {"form": "interstitial", "r²SCAN": {"nearest_site_of_the_clean_cell_A": 1.68, "guest_to_neighbours_A": {"Ru": [1.99, 1.99, 1.99, 2.32, 2.32, 2.32]}, "guest_Voronoi_volume_A3": 9.9, "largest_move_of_the_host_A": 0.3, "guest_Bader_charge_e": -0.73, "above_the_lowest_eV": 1.62}}], "at_the_boundary": [{"form": "in place of Ru, 0.7 Å from the plane", "such_places_per_nm2": 9.0, "r²SCAN": {"site_without_the_guest": {"neighbours": "11 Ru at a mean 2.65 Å", "Voronoi_volume_A3": 13.8}, "guest_off_that_site_A": 0.78, "guest_to_neighbours_A": {"Ru": [2.07, 2.12]}, "guest_Voronoi_volume_A3": 14.5, "largest_move_of_the_host_A": 0.09, "guest_Bader_charge_e": -0.7, "segregation_energy_eV": -1.56}}, {"form": "in place of Ru, on the plane (the roomiest site)", "such_places_per_nm2": 4.5, "r²SCAN": {"site_without_the_guest": {"neighbours": "12 Ru at a mean 2.73 Å", "Voronoi_volume_A3": 14.6}, "guest_off_that_site_A": 0.86, "guest_to_neighbours_A": {"Ru": [2.09, 2.09]}, "guest_Voronoi_volume_A3": 15.2, "largest_move_of_the_host_A": 0.09, "guest_Bader_charge_e": -0.69, "segregation_energy_eV": -0.82}}, {"form": "in place of Ru, on the plane (the tightest site)", "such_places_per_nm2": 4.5, "r²SCAN": {"site_without_the_guest": {"neighbours": "12 Ru at a mean 2.67 Å", "Voronoi_volume_A3": 13.4}, "guest_off_that_site_A": 0.7, "guest_to_neighbours_A": {"Ru": [2.19, 2.2, 2.25, 2.73, 2.73, 2.73, 2.73]}, "guest_Voronoi_volume_A3": 13.5, "largest_move_of_the_host_A": 0.15, "guest_Bader_charge_e": -0.71, "segregation_energy_eV": -0.51}}, {"form": "in place of Ru, 1.4 Å from the plane", "such_places_per_nm2": 9.0, "r²SCAN": {"site_without_the_guest": {"neighbours": "12 Ru at a mean 2.69 Å", "Voronoi_volume_A3": 13.7}, "guest_off_that_site_A": 0.98, "guest_to_neighbours_A": {"Ru": [2.2, 2.2, 2.26, 2.26]}, "guest_Voronoi_volume_A3": 14.1, "largest_move_of_the_host_A": 0.12, "guest_Bader_charge_e": -0.71, "segregation_energy_eV": -0.51}}, {"form": "interstitial, 0.6 Å from the plane", "such_places_per_nm2": 9.0, "r²SCAN": {"nearest_site_of_the_clean_cell_A": 1.85, "guest_to_neighbours_A": {"Ru": [2.1, 2.1, 2.13, 2.18, 2.18]}, "guest_Voronoi_volume_A3": 10.4, "largest_move_of_the_host_A": 0.28, "guest_Bader_charge_e": -0.74, "segregation_energy_eV": -0.28}}, {"form": "interstitial, on the plane", "such_places_per_nm2": 4.5, "r²SCAN": {"nearest_site_of_the_clean_cell_A": 1.96, "guest_to_neighbours_A": {"Ru": [2.13, 2.14, 2.24, 2.24, 2.26, 2.26, 2.62, 2.66]}, "guest_Voronoi_volume_A3": 10.0, "largest_move_of_the_host_A": 0.18, "guest_Bader_charge_e": -0.74, "segregation_energy_eV": -0.25}}], "lowest_form": {"segregation_energy_eV": {"r²SCAN": -1.56, "PBEsol": -1.54, "RPBE": -1.46}, "agreement": "The methods agree on the sign. In r²SCAN, PBEsol and RPBE the boundary binds the guest. They span 0.10 eV, or 6% of the largest."}, "cohesion": {"method": "The cell is parted at the weakest cut that was found for the clean boundary (others may be as weak) by 13 Å of vacuum, with a dipole correction, and relaxed. The change in the work of separation is the guest's energy on the faces less that in its lowest form at the boundary (Rice and Wang's measure), so a positive one strengthens it and a negative one embrittles it. This is ideal brittle parting, with no plasticity, and it matters only as far as the guest gathers there. r²SCAN relaxed 8 of the potential's forms on the faces.", "lab_check": "This sort passed its lab check, of the sign of a guest's effect on cohesion in metals. Most of those measurements are loose, and the size of the change is unchecked.", "doubts": ["Some of these results are doubtful; see the notes after them."], "with_the_guest_in_its_lowest_form_on_or_just_under_either_face": {"form": "added, 1.5 Å beyond the outermost plane of a face", "r²SCAN": {"guest_to_neighbours_A": {"Ru": [2.11, 2.11]}, "largest_move_of_the_host_A": 0.07, "guest_Bader_charge_e": -0.67, "change_in_work_function_eV": 0.43, "segregation_energy_eV": -5.5}, "change_in_work_of_separation_eV_per_guest": {"r²SCAN": -3.94, "PBEsol": -4.21, "RPBE": -3.99}, "at_this_coverage": {"r²SCAN": {"J_m2": -0.95, "percent_of_the_clean_work": -16.2}}, "agreement": "The methods agree on the sign. In r²SCAN, PBEsol and RPBE it lowers the work of separation of the boundary. They span 0.27 eV, or 6% of the largest."}, "with_the_guest_left_where_that_cut_finds_it": {"form": "1.7 Å beyond the outermost plane of a face, with one Ru site left empty on the other face", "r²SCAN": {"site_without_the_guest": {"neighbours": "7 Ru at a mean 2.60 Å"}, "guest_to_neighbours_A": {"Ru": [1.9]}, "largest_move_of_the_host_A": 0.11, "guest_Bader_charge_e": -0.63, "change_in_work_function_eV": 0.6, "segregation_energy_eV": -4.5}, "change_in_work_of_separation_eV_per_guest": {"r²SCAN": -2.94, "PBEsol": -3.22, "RPBE": -3.2}, "at_this_coverage": {"r²SCAN": {"J_m2": -0.71, "percent_of_the_clean_work": -12.1}}, "agreement": "The methods agree on the sign. In r²SCAN, PBEsol and RPBE it lowers the work of this parting, which isn't the easiest. They span 0.28 eV, or 9% of the largest."}, "notes_on_the_results": {"doubts": ["In r²SCAN, on the faces, the cell without the guest is magnetic, which may be an artefact."]}}, "structure": {"about": "The lowest form at the boundary, relaxed in r²SCAN, in Å, from the guest outwards. The boundary is normal to z.", "cell": [[8.112, 0.0, 0.0], [4.056, 8.217, 0.0], [0.0, 0.0, 26.949]], "atoms": "F 0.00 0.00 0.00; Ru 0.01 0.63 1.97; Ru 0.01 -2.01 0.69; Ru -1.37 -1.49 -1.66; Ru 1.40 -1.49 -1.66; Ru -2.76 0.55 -0.54; Ru 2.79 0.55 -0.54; Ru -1.37 2.56 0.72; Ru 1.39 2.56 0.72; Ru 0.01 0.31 -3.07; Ru -1.33 2.29 -1.90; Ru 1.35 2.29 -1.91; Ru -2.68 0.56 1.95; Ru -2.69 -1.91 0.70; Ru 2.70 0.56 1.95; Ru 2.71 -1.91 0.70; Ru -1.34 -1.45 3.02; Ru 1.37 -1.45 3.02; Ru -2.68 0.29 -3.12; Ru -1.34 -3.86 -0.63; Ru 2.70 0.29 -3.12; Ru 1.36 -3.86 -0.63; Ru -1.34 2.32 3.32; Ru 1.37 2.32 3.32; Ru 0.01 -3.47 -2.87; Ru 0.01 0.28 4.51; Ru -1.35 -3.87 2.03; Ru 1.37 -3.87 2.03; Ru -4.04 -1.47 -1.62; Ru -1.34 -1.71 -4.30; Ru 1.36 -1.71 -4.30; Ru 4.07 2.53 0.70; Ru 0.01 2.73 -4.09; Ru 4.07 2.33 -1.92; Ru -2.68 -3.46 -2.86; Ru -4.04 -1.45 3.02; Ru -2.70 0.29 4.54; Ru 2.72 0.29 4.54; Ru 0.01 -3.47 4.27; Ru -1.33 0.73 -5.31; Ru 1.36 0.73 -5.31; Ru -2.68 2.74 -4.11; Ru 2.71 2.74 -4.10; Ru -4.04 -3.89 -0.62; Ru 4.07 2.31 3.33; Ru -4.04 -3.86 2.03; Ru -1.34 -1.70 5.70; Ru 1.36 -1.70 5.70; Ru -2.69 -3.46 4.28; Ru -4.04 -1.71 -4.29; Ru 0.01 2.75 5.52; Ru 0.01 -3.71 -5.52; Ru 0.01 -1.27 -6.54; Ru -2.69 2.75 5.52; Ru 4.07 0.73 -5.31; Ru 2.71 2.75 5.52; Ru -1.34 0.74 6.73; Ru 1.36 0.74 6.73; Ru -5.41 -3.46 -2.86; Ru -2.69 -3.70 -5.51; Ru 0.01 2.51 -6.72; Ru -2.69 -1.26 -6.54; Ru 2.72 -1.26 -6.54; Ru -4.05 -1.70 5.71; Ru -2.69 2.51 -6.72; Ru 2.71 2.51 -6.72; Ru -5.40 -3.46 4.28; Ru 0.01 -3.69 6.93; Ru 4.07 0.74 6.74; Ru 0.01 -1.26 7.95; Ru -1.34 0.51 -7.94; Ru 1.36 0.51 -7.94; Ru -2.69 -3.69 6.93; Ru -2.69 -1.26 7.95; Ru 2.71 -1.26 7.95; Ru 0.01 2.52 8.14; Ru -1.34 -3.25 -7.77; Ru 1.37 -3.25 -7.77; Ru -5.39 -3.70 -5.51; Ru 4.07 0.51 -7.94; Ru -2.69 2.52 8.15; Ru 2.72 2.52 8.15; Ru 0.01 -1.49 -9.19; Ru -4.04 -3.26 -7.75; Ru -1.34 0.51 9.36; Ru 1.36 0.51 9.36; Ru -1.34 2.97 -8.92; Ru 1.36 2.97 -8.92; Ru -5.40 -3.70 6.93; Ru -2.69 -1.49 -9.19; Ru 2.72 -1.49 -9.19; Ru -1.34 -3.25 9.18; Ru 1.36 -3.25 9.18; Ru 0.01 0.95 -10.15; Ru 4.07 0.51 9.36; Ru 4.07 2.97 -8.92; Ru -2.69 0.95 -10.15; Ru -4.04 -3.25 9.18; Ru 2.72 0.95 -10.15; Ru 0.01 -1.49 10.61; Ru -1.34 2.97 10.34; Ru 1.36 2.97 10.34; Ru -2.69 -1.49 10.61; Ru 2.71 -1.49 10.60; Ru -1.34 -3.51 -10.44; Ru 1.36 -3.51 -10.44; Ru 4.07 2.97 10.34; Ru -1.34 -1.11 -11.44; Ru 1.36 -1.11 -11.44; Ru 0.01 0.95 11.56; Ru -4.05 -3.51 -10.44; Ru -1.34 2.69 -11.51; Ru 1.36 2.69 -11.51; Ru -2.69 0.95 11.56; Ru 2.72 0.95 11.56; Ru -4.04 -1.11 -11.44; Ru -1.34 -3.51 11.86; Ru 1.36 -3.51 11.86; Ru 4.07 2.69 -11.51; Ru 0.01 0.72 -12.77; Ru -1.34 -1.11 12.85; Ru 1.36 -1.11 12.85; Ru -4.05 -3.51 11.86; Ru -2.69 0.72 -12.77; Ru 2.72 0.72 -12.77; Ru 0.01 -3.04 -12.77; Ru -1.34 2.69 12.93; Ru 1.36 2.69 12.93; Ru -2.69 -3.04 -12.77; Ru -4.04 -1.11 12.85; Ru 4.07 2.69 12.93; Ru -5.40 -3.04 -12.77"}, "run_times": ["relaxations with the learned potential PET-MAD, which propose the guest's sites, 4 runs (96 to 132 atoms): 73 to 327 s each on 16 vCPUs (AMD EPYC, Intel Xeon).", "r²SCAN relaxation, 7 runs (96 to 132 atoms): 98 to 581 s each on 8 vCPUs (AMD EPYC).", "r²SCAN single point, with a search for lower electronic states, in the DFT code, 3 runs (96 to 97 atoms): 32 to 35 s each on one H200.", "PBEsol stresses of the perfect crystal, for its lattice, in the DFT code (2 atoms): 13 s on 16 vCPUs (AMD EPYC).", "PBEsol single point, with a search for lower electronic states, in the DFT code, 2 runs (96 atoms): 569 to 677 s each on 8 vCPUs (AMD EPYC).", "RPBE stresses of the perfect crystal, for its lattice, in the DFT code (2 atoms): 13 s on 16 vCPUs (AMD EPYC).", "RPBE single point, with a search for lower electronic states, in the DFT code, 2 runs (96 atoms): 547 to 587 s each on 8 vCPUs (AMD EPYC).", "r²SCAN relaxation, 7 runs (132 to 133 atoms): 203 to 577 s each on 16 vCPUs (AMD EPYC, Intel Xeon).", "r²SCAN single point, with a search for lower electronic states, in the DFT code (132 atoms): 3,479 s on 16 vCPUs (Intel Xeon).", "r²SCAN single point, with a search for lower electronic states, in the DFT code, 10 runs (132 to 133 atoms): 57 to 603 s each on one H100.", "PBEsol single point, with a search for lower electronic states, in the DFT code, 5 runs (132 to 133 atoms): 30 to 57 s each on one H100.", "RPBE single point, with a search for lower electronic states, in the DFT code, 5 runs (132 to 133 atoms): 30 to 61 s each on one H100.", "r²SCAN relaxation (132 atoms): 16 s on one H200.", "r²SCAN relaxation, 11 runs (132 to 133 atoms): 17 to 46 s each on one H100."]}